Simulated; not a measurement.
{"material": "Im-3m K(110) on F-43m HfPdSn(110)", "family": "metals on semiconductors and insulators", "design": {"substrate": "HfPdSn", "film": "K", "fit": 1}, "method": "One abrupt interface between two stoichiometric slabs in vacuum, at 0 K, with the film strained to the substrate. Indices are on the axes of each space group's standard setting. Each crystal was relaxed beforehand in r²SCAN+rVV10 in VASP. The learned potential PET-MAD ranked its faces and endings, and with D3 chose the arrangement, and but for magnetic metals and some other magnets set the film's thinning and inner displacements and each slab's far face, which DFT holds as they are. r²SCAN+rVV10 in our DFT code (PAW, 480 eV, dipole correction) relaxed up to 6 Å on each side of the interface, and the same atoms of each slab alone, for up to three pairs of endings. The values are those of the pair with the highest work of separation less the cost of its two cuts, which is the potential's less what the bare slabs gain in DFT. Band edges are those of the unstrained bulk crystals in HSE06, plus any spin–orbit shift from r²SCAN in VASP, lined up by the atoms' potentials in each slab's middle, and followed to the interface along any field there.", "check_against_measurements": {"summary": "The barriers were compared with published measurements on 249 pairs, whatever face was measured and with a pair's two barriers related by its measured gap, and were 0.45 eV off for electrons and 0.53 for holes (root mean square), with the largest misses on wide gaps. Their differences between two substrates under one metal beat predicting none, though for electrons only narrowly without the gaps of over 5 eV, but those between two metals on one substrate didn't: they were 0.44 eV off against 0.38, though 70% of those measured at 0.2 eV or more had the right sign. The works were compared with those of 62 pairs, mostly from liquid drops on ceramics or glass and then raised by 28% (the median by which the solid metals' calculated surface energies exceed their liquids' measured surface tensions), and were 0.76 J/m² too high on average, most of all on nitrides, SiC and diamond, and their differences were worse than predicting none (1.04 against 0.54 J/m²). The dipole is unchecked. Where two metals' barriers were calculated to differ by 0.65 eV or more, the measured difference was typically a third of that, so a ranking of metals is the calculation's, and may not hold in real contacts. The 25 electron barriers that were calculated at 0.6 eV or less, with 1.5 eV or more for holes, were 0.5 eV too low on average. About a fifth of the library was added after this comparison: most of its magnets, ordered alloys and semimetals, every crystal of over 24 atoms, and those with Pr, Nd or a noble gas. Eleven electron barriers with those metals, seven of them Cr's, were then 0.77 eV off, or 0.43 without Cr on BN, which was 2.2 eV too low. Three more were stopped unfinished.", "properties": {"electron barrier": {"bar": "missed, with an error in a change of substrate of 0.63 eV, against a bar of 0.40 and 1.31 for predicting no change", "least_change_taken_as_resolved": "0.65 eV"}, "hole barrier": {"bar": "missed, with an error in a change of substrate of 0.80 eV, against a bar of 0.40 and 1.71 for predicting no change", "least_change_taken_as_resolved": "0.8 eV"}}, "failed": {"a barrier's change between two metals on one substrate": "an error of 0.44 eV, against a bar of 0.40 and 0.38 for predicting no change", "work of separation": "an error in a change of 1.04 J/m², against a bar of 0.45 and 0.54 for predicting no change"}}, "known_limit": "Against measurements of liquid metals on crystals with a gap, this method's works of separation did worse than predicting no change. They are those of ideal, clean faces, and can be many times the measured ones, above all on diamond, SiC and nitrides. Our DFT code often warns that a k-mesh, which is shifted off Γ, lacks the crystal's symmetry. For 107 bulk crystals with that warning, the HSE06 gaps were within 0.1 eV of VASP's. Its effect on the slabs is untested.", "warnings": ["Nothing tests how far the two crystals would react in time, or whether this interface could be grown. Other faces, endings or oxygen contents can give very different values."], "caution": "Some of these results are doubtful; see the notes after them.", "substrate": {"formula": "HfPdSn", "space_group": "F-43m", "lattice_lengths_A": [6.301, 6.301, 6.301], "face": "(110)", "cells_in_the_ending": 1, "outer_planes_before_relaxing": "HfPdSn, HfPdSn at 2.2 Å", "on_the_relaxed_bare_face": "each element's outermost atom lies at a depth of 0.0 Å for Sn, 0.3 Å for Pd and 0.3 Å for Hf", "hse06_gap_eV": 0.58, "r2scan_rvv10_gap_without_spin_orbit_coupling_eV": 0.48, "spin_orbit_coupling_included": true, "bare_ionisation_energy_eV": 4.67, "bare_electron_affinity_eV": 4.09}, "film": {"formula": "K", "space_group": "Im-3m", "lattice_lengths_A": [5.304, 5.304, 5.304], "face": "(110)", "cells_in_the_ending": 1, "outer_planes_before_relaxing": "K, K at 3.8 Å", "note": "The lattice lengths are the unstrained crystal's, and the bare levels the strained film's.", "bare_work_function_eV": 2.47}, "fit": "3 cells of K(110) on 2 of HfPdSn(110), with [1-1-1] along [1-10], in 56.1 Å² and 72 atoms; the film is strained by −3.0% and −3.0% in the plane and +1.3% along its normal", "values": {"electron_barrier_eV": 0.3, "hole_barrier_eV": 0.28, "work_of_separation_J_per_m2": 1.1, "shortest_distance_across_A": 3.12, "interface_dipole_eV": -1.92}, "standard_errors": {}, "definitions": {"electron_barrier_eV": "The substrate's conduction edge less the Fermi level.", "hole_barrier_eV": "The Fermi level less the substrate's valence edge.", "work_of_separation_J_per_m2": "The energy to part the interface into two relaxed slabs, with the film still strained.", "shortest_distance_across_A": "The shortest distance between an atom of the substrate and one of the film.", "interface_dipole_eV": "How far joining raises the film's levels against the substrate's, from where a common vacuum level puts them."}, "search": ["the learned potential PET-MAD, with D3's dispersion, relaxed 32 placings, and has a work of separation of 1.10 J/m² for this one", "HfPdSn ends, before relaxing and in one cell of its face, in HfPdSn, HfPdSn at 2.2 Å"], "other_endings": [], "bonding": "shortest distance across 3.12 Å (K–Pd, the film's atom first); contacts within 1.17 times their covalent radii and 0.7 Å of both atoms' shortest: K–Pd 5.3 per nm² at 3.12–3.73 Å, K–Sn 7.1 per nm² at 3.42–3.76 Å, K–Hf 3.6 per nm² at 3.73–3.74 Å", "structure": {"cell_A": [[4.456, 0.0, 0.0], [0.0, 12.602, 0.0], [0.0, 0.0, 48.0]], "symbols": "Hf Pd Sn Hf Pd Sn Hf Pd Sn Hf Pd Sn Hf Pd Sn Hf Pd Sn Hf Pd Sn Hf Pd Sn Hf Pd Sn Hf Pd Sn Hf Pd Sn Hf Pd Sn Hf Pd Sn Hf Pd Sn Hf Pd Sn Hf Pd Sn Hf Pd Sn Hf Pd Sn Hf Pd Sn Hf Pd Sn K K K K K K K K K K K K", "substrate_atoms": 60, "positions_from_the_learned_potential_A": [[2.23, 3.12, 7.02], [0.0, 1.55, 6.99], [2.23, 12.5, 6.71], [0.0, 0.0, 9.09], [2.23, 4.73, 9.17], [4.46, 3.16, 9.14], [2.23, 3.15, 11.37], [0.0, 1.58, 11.37], [2.23, 0.0, 11.37], [4.46, 0.0, 13.6], [2.23, 4.73, 13.6], [0.0, 3.15, 13.6], [2.23, 3.15, 15.83], [0.0, 1.58, 15.83], [2.23, 0.0, 15.83], [0.0, 0.0, 18.05], [2.23, 4.73, 18.05], [4.46, 3.15, 18.05], [2.23, 3.15, 20.28], [4.46, 1.58, 20.28], [2.23, 0.0, 20.28], [0.0, 12.59, 22.49], [2.23, 4.72, 22.5], [4.45, 3.16, 22.5], [2.23, 3.15, 24.77], [4.45, 1.56, 24.68], [2.23, 12.6, 24.72], [0.0, 12.55, 26.84], [2.23, 4.75, 26.93], [0.0, 3.05, 27.05], [2.23, 9.42, 7.02], [0.0, 7.85, 6.99], [2.23, 6.2, 6.71], [0.0, 6.3, 9.09], [2.23, 11.03, 9.17], [4.46, 9.46, 9.14], [2.23, 9.45, 11.37], [0.0, 7.88, 11.37], [2.23, 6.3, 11.37], [4.46, 6.3, 13.6], [2.23, 11.03, 13.6], [0.0, 9.45, 13.6], [2.23, 9.45, 15.83], [0.0, 7.88, 15.83], [2.23, 6.3, 15.83], [0.0, 6.3, 18.05], [2.23, 11.03, 18.05], [4.46, 9.45, 18.05], [2.23, 9.45, 20.28], [4.46, 7.88, 20.28], [2.23, 6.3, 20.28], [0.0, 6.3, 22.49], [2.23, 11.02, 22.51], [4.45, 9.46, 22.51], [2.23, 9.46, 24.8], [4.45, 7.89, 24.7], [2.22, 6.31, 24.7], [0.0, 6.21, 26.78], [2.23, 11.03, 26.94], [4.46, 9.32, 27.17], [0.78, 0.71, 41.29], [3.75, 2.82, 37.49], [0.34, 0.81, 33.64], [2.24, 2.64, 29.62], [3.75, 9.12, 41.29], [2.27, 11.22, 37.49], [4.21, 9.04, 33.7], [2.22, 11.12, 30.06], [2.27, 4.92, 41.29], [0.78, 7.02, 37.49], [2.28, 4.95, 33.66], [2.24, 7.36, 29.54]], "relaxed_positions_A": [[2.23, 3.12, 7.02], [0.0, 1.55, 6.99], [2.23, 12.5, 6.71], [0.0, 0.0, 9.09], [2.23, 4.73, 9.17], [4.46, 3.16, 9.14], [2.23, 3.15, 11.37], [0.0, 1.58, 11.37], [2.23, 0.0, 11.37], [4.46, 0.0, 13.6], [2.23, 4.73, 13.6], [0.0, 3.15, 13.6], [2.23, 3.15, 15.83], [0.0, 1.58, 15.83], [2.23, 0.0, 15.83], [0.0, 0.0, 18.05], [2.23, 4.73, 18.05], [4.46, 3.15, 18.05], [2.23, 3.15, 20.28], [4.46, 1.58, 20.28], [2.23, 0.0, 20.28], [0.0, 12.59, 22.5], [2.23, 4.73, 22.5], [4.46, 3.15, 22.51], [2.23, 3.15, 24.77], [4.46, 1.55, 24.7], [2.23, 12.61, 24.72], [0.0, 12.53, 26.86], [2.23, 4.75, 26.92], [0.0, 3.04, 27.04], [2.23, 9.42, 7.02], [0.0, 7.85, 6.99], [2.23, 6.2, 6.71], [0.0, 6.3, 9.09], [2.23, 11.03, 9.17], [4.46, 9.46, 9.14], [2.23, 9.45, 11.37], [0.0, 7.88, 11.37], [2.23, 6.3, 11.37], [4.46, 6.3, 13.6], [2.23, 11.03, 13.6], [0.0, 9.45, 13.6], [2.23, 9.45, 15.83], [0.0, 7.88, 15.83], [2.23, 6.3, 15.83], [0.0, 6.3, 18.05], [2.23, 11.03, 18.05], [4.46, 9.45, 18.05], [2.23, 9.45, 20.28], [4.46, 7.88, 20.28], [2.23, 6.3, 20.28], [-0.0, 6.3, 22.5], [2.23, 11.02, 22.51], [4.46, 9.45, 22.52], [2.23, 9.46, 24.8], [4.46, 7.88, 24.72], [2.23, 6.32, 24.7], [0.0, 6.18, 26.8], [2.23, 11.04, 26.93], [4.46, 9.32, 27.18], [0.78, 0.72, 41.24], [3.75, 2.82, 37.44], [0.33, 0.79, 33.68], [2.24, 2.65, 29.62], [3.76, 9.12, 41.24], [2.27, 11.22, 37.44], [4.2, 9.06, 33.72], [2.22, 11.13, 30.05], [2.27, 4.92, 41.24], [0.78, 7.02, 37.44], [2.29, 4.96, 33.66], [2.22, 7.41, 29.53]], "largest_force_eV_per_A": 0.015}, "notes_on_the_results": {"warnings": ["Alone, the slab of HfPdSn has states deep in its gap, as a face that isn't fully reconstructed does. Its bare levels, the dipole and the work may therefore be far from a real surface's, and so may the line-up where the crystals hardly bond.", "The joined cell has rearranged, moving an atom of K in K by 1.5 Å, and another search could end elsewhere.", "In the joined cell, through much of the slab of K, some distances between neighbours have changed by about 0.5 Å beyond any strain, so it may no longer have the structure that is named."]}, "run_times": ["structure search with the learned potential PET-MAD and D3 (72 atoms): 178 s on 16 vCPUs (AMD EPYC).", "r²SCAN+rVV10 potentials and edges of a bulk crystal in our DFT code (3 atoms): 12 s on 16 vCPUs (Intel Xeon).", "HSE06 band edges of a bulk crystal in our DFT code (3 atoms): 8 s on 16 vCPUs (AMD EPYC).", "r²SCAN+rVV10 relaxation of a slab in our DFT code, 2 runs (12 to 72 atoms): 41 to 1,307 s each on 16 vCPUs (Intel Xeon).", "r²SCAN+rVV10 single point of a slab in our DFT code, 2 runs (12 to 72 atoms): 48 to 4,145 s each on 16 vCPUs (Intel Xeon).", "r²SCAN+rVV10 relaxation of a slab in our DFT code (60 atoms): 202 s on 16 vCPUs (Intel Xeon).", "r²SCAN+rVV10 single point of a slab in our DFT code (60 atoms): 543 s on 16 vCPUs (Intel Xeon)."]}